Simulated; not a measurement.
{"formula": "Na3PTe4", "space_group": "I-43m", "property": "Bader charges", "method": {"name": "r²SCAN+rVV10, with Bader's analysis of the density", "program": "our DFT code", "known_error": "In our tests on over 100 crystals, our DFT code's and VASP's mean charges of an element differed by 0.01 e in the median, and by about 0.3 e at most, in perchlorates, where our DFT code's match a calculation with all the electrons."}, "notes": ["A Bader charge is not an oxidation state: in a salt it's usually smaller, and in an alloy it also counts how the atoms share the space.", "Our own script averages the atoms' charges, and gives any maximum of the density on a bond between two like atoms of a non-metal or metalloid to those atoms.", "Electrons between the atoms, as in an electride, count as an atom's unless the density has a maximum there.", "The values leave out spin–orbit coupling."], "caution": "The crystal's structure or ground state is in some doubt; see the notes after the results.", "values": {"mean_charges_e": {"Na": 0.85, "P": -0.23, "Te": -0.58}, "mean_basin_volumes_Å3": {"Na": 10.7, "P": 19.7, "Te": 46.6}}, "structure": {"cell": {"a": 7.811}, "sites": [["Na", "6b", 0, 0.5, 0.5], ["P", "2a", 0, 0, 0], ["Te", "8c", 0.1831, 0.1831, 0.1831]], "relaxed_in": "r²SCAN+rVV10", "starting_structure": "a guess, made by putting other elements into another crystal's structure, and relaxing or resizing it with learned potentials"}, "ground_state": {"method": "r²SCAN+rVV10", "program": "our DFT code", "energy_above_hull_meV_per_atom": 42, "magnetic_order": "none"}, "notes_on_the_results": {"notes": ["The remaining notes are on the crystal's structure and ground state.", "The ground state's bands, in r²SCAN+rVV10, touch or overlap only slightly, and that functional can close a real gap."]}, "run_times": {"this_property": ["Our DFT code, r²SCAN+rVV10 single point with Bader charges (8 atoms, 8×8×8 k-mesh): 31 s on 4 vCPUs (Intel Xeon)."]}}